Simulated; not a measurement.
{"formula": "Ba3LaYS6", "space_group": "R-3c", "property": "infrared spectrum", "method": {"name": "r²SCAN+rVV10, from the harmonic vibrations at Γ and the Born charges, with the response to a field in r²SCAN", "program": "dft", "known_error": "In our tests of r²SCAN on 200 measured infrared and Raman lines of 41 crystals, half of the frequencies were within 1.6% and nine in ten within 7%, soft ones worst, but no intensity was compared with a measurement."}, "notes": ["By symmetry, the optical modes are 4A1g + 10Eg, seen in Raman spectra alone; 6A2u + 11Eu, seen in infrared spectra alone; and 5A1u + 6A2g, seen in neither.", "Only a few kinds of bond are examined in naming a mode's motion, so it may also stretch others.", "The lines are at their harmonic, transverse frequencies. Stability away from Γ wasn't calculated. Intensities are areas, averaged over directions and for a mole of the formula as it's written. A relative one has the largest as 100, and is null where symmetry forbids the line. Brackets give the direction of the field that is absorbed. Only the main shares of the kinetic energy are given.", "The remaining notes are on the crystal's structure and ground state.", "The gap in r²SCAN+rVV10 is typically 20 to 30% too narrow, by our tests."], "values": {"infrared_active_lines": 17, "strongest_line_cm-1": 168, "its_intensity_km_per_mol": 1777, "total_intensity_km_per_mol": 4921, "highest_polar_longitudinal_frequency_cm-1": 316, "lines": [{"frequency_cm-1": 61, "symmetry": "Eg", "relative_intensity": null, "raman_active": true, "kinetic_energy": "La 53%, Ba 31%, S 16%"}, {"frequency_cm-1": 71, "symmetry": "A2g", "relative_intensity": null, "raman_active": false, "kinetic_energy": "Ba 97%"}, {"frequency_cm-1": 73, "symmetry": "Eu (⊥ c)", "relative_intensity": 0, "raman_active": false, "kinetic_energy": "Ba 90%"}, {"frequency_cm-1": 76, "symmetry": "A1g", "relative_intensity": null, "raman_active": true, "kinetic_energy": "Ba 97%"}, {"frequency_cm-1": 77, "symmetry": "Eg", "relative_intensity": null, "raman_active": true, "kinetic_energy": "Ba 98%"}, {"frequency_cm-1": 78, "symmetry": "A2u (∥ c)", "relative_intensity": 0, "raman_active": false, "kinetic_energy": "Ba 92%"}, {"frequency_cm-1": 80, "symmetry": "Eu (⊥ c)", "relative_intensity": 0, "raman_active": false, "kinetic_energy": "Ba 72%, Y 21%"}, {"frequency_cm-1": 87, "symmetry": "Eg", "relative_intensity": null, "raman_active": true, "kinetic_energy": "Ba 88%"}, {"frequency_cm-1": 90, "symmetry": "A2u (∥ c)", "relative_intensity": 0, "raman_active": false, "kinetic_energy": "Ba 49%, La 31%"}, {"frequency_cm-1": 92, "symmetry": "A1u", "relative_intensity": null, "raman_active": false, "kinetic_energy": "Ba 90%"}, {"frequency_cm-1": 93, "symmetry": "A2g", "relative_intensity": null, "raman_active": false, "kinetic_energy": "Ba 85%"}, {"frequency_cm-1": 95, "symmetry": "Eu (⊥ c)", "relative_intensity": 6, "raman_active": false, "kinetic_energy": "La 57%, Ba 20%"}, {"frequency_cm-1": 112, "symmetry": "A2u (∥ c)", "relative_intensity": 0, "raman_active": false, "kinetic_energy": "S 94%"}, {"frequency_cm-1": 112, "symmetry": "Eg", "relative_intensity": null, "raman_active": true, "kinetic_energy": "Ba 78%"}, {"frequency_cm-1": 117, "symmetry": "Eu (⊥ c)", "relative_intensity": 2, "raman_active": false, "kinetic_energy": "S 42%, Y 29%, Ba 26%"}, {"frequency_cm-1": 121, "symmetry": "A2g", "relative_intensity": null, "raman_active": false, "kinetic_energy": "S 78%, La 20%"}, {"frequency_cm-1": 126, "symmetry": "Eu (⊥ c)", "relative_intensity": 45, "raman_active": false, "kinetic_energy": "S 39%, Ba 33%, Y 25%"}, {"frequency_cm-1": 133, "symmetry": "A1u", "relative_intensity": null, "raman_active": false, "kinetic_energy": "S 98%"}, {"frequency_cm-1": 134, "symmetry": "A1g", "relative_intensity": null, "raman_active": true, "kinetic_energy": "S 97%"}, {"frequency_cm-1": 135, "symmetry": "A2g", "relative_intensity": null, "raman_active": false, "kinetic_energy": "S 44%, La 41%, Ba 15%"}, {"frequency_cm-1": 154, "symmetry": "Eg", "relative_intensity": null, "raman_active": true, "kinetic_energy": "S 96%"}, {"frequency_cm-1": 156, "symmetry": "A1u", "relative_intensity": null, "raman_active": false, "kinetic_energy": "Y 56%, S 35%"}, {"frequency_cm-1": 164, "symmetry": "Eu (⊥ c)", "relative_intensity": 10, "raman_active": false, "kinetic_energy": "S 61%, Y 31%"}, {"frequency_cm-1": 168, "symmetry": "Eu (⊥ c)", "relative_intensity": 1, "raman_active": false, "kinetic_energy": "S 76%, Y 22%"}, {"frequency_cm-1": 168, "symmetry": "A2u (∥ c)", "relative_intensity": 100, "raman_active": false, "kinetic_energy": "S 68%, La 27%"}, {"frequency_cm-1": 172, "symmetry": "Eg", "relative_intensity": null, "raman_active": true, "kinetic_energy": "S 80%, La 18%"}, {"frequency_cm-1": 190, "symmetry": "A2u (∥ c)", "relative_intensity": 2, "raman_active": false, "kinetic_energy": "Y 48%, S 33%, La 18%"}, {"frequency_cm-1": 194, "symmetry": "Eg", "relative_intensity": null, "raman_active": true, "kinetic_energy": "S 95%"}, {"frequency_cm-1": 203, "symmetry": "Eg", "relative_intensity": null, "raman_active": true, "kinetic_energy": "S 97%"}, {"frequency_cm-1": 203, "symmetry": "Eu (⊥ c)", "relative_intensity": 1, "raman_active": false, "kinetic_energy": "S 96%"}, {"frequency_cm-1": 208, "symmetry": "Eu (⊥ c)", "relative_intensity": 45, "raman_active": false, "kinetic_energy": "S 80%"}, {"frequency_cm-1": 212, "symmetry": "A2g", "relative_intensity": null, "raman_active": false, "kinetic_energy": "S 76%, La 23%"}, {"frequency_cm-1": 254, "symmetry": "Eu (⊥ c)", "relative_intensity": 15, "raman_active": false, "kinetic_energy": "S 82%, Y 18%", "motion": "stretches Y–S"}, {"frequency_cm-1": 255, "symmetry": "A1u", "relative_intensity": null, "raman_active": false, "kinetic_energy": "S 73%, Y 26%"}, {"frequency_cm-1": 256, "symmetry": "A1g", "relative_intensity": null, "raman_active": true, "kinetic_energy": "S 100%"}, {"frequency_cm-1": 259, "symmetry": "Eg", "relative_intensity": null, "raman_active": true, "kinetic_energy": "S 99%", "motion": "stretches Y–S"}, {"frequency_cm-1": 269, "symmetry": "A2u (∥ c)", "relative_intensity": 13, "raman_active": false, "kinetic_energy": "S 71%, Y 25%", "motion": "stretches Y–S"}, {"frequency_cm-1": 272, "symmetry": "Eg", "relative_intensity": null, "raman_active": true, "kinetic_energy": "S 98%", "motion": "stretches Y–S"}, {"frequency_cm-1": 276, "symmetry": "Eu (⊥ c)", "relative_intensity": 35, "raman_active": false, "kinetic_energy": "S 81%, Y 17%", "motion": "stretches Y–S"}, {"frequency_cm-1": 289, "symmetry": "A1u", "relative_intensity": null, "raman_active": false, "kinetic_energy": "S 90%", "motion": "stretches Y–S"}, {"frequency_cm-1": 304, "symmetry": "A2g", "relative_intensity": null, "raman_active": false, "kinetic_energy": "S 99%", "motion": "stretches Y–S"}, {"frequency_cm-1": 314, "symmetry": "A1g", "relative_intensity": null, "raman_active": true, "kinetic_energy": "S 100%", "motion": "stretches Y–S"}]}, "structure": {"cell": {"a": 12.216, "c": 14.467}, "sites": [["Ba", "18e", 0.3756, 0, 0.25], ["La", "6a", 0, 0, 0.25], ["Y", "6b", 0, 0, 0], ["S", "36f", 0.0242, 0.1864, 0.3855]], "relaxed_in": "r²SCAN+rVV10", "starting_structure": "a guess, made by putting other elements into another crystal's structure, and relaxing or resizing it with learned potentials"}, "ground_state": {"method": "r²SCAN+rVV10", "program": "dft", "energy_above_hull_meV_per_atom": 0, "magnetic_order": "none"}, "notes_on_the_results": {"notes": ["The Born charges, as means over directions and each element's atoms, are 2.70 for Ba, 3.70 for La, 3.56 for Y and −2.56 for S. A line's dipole needn't follow from the mean Born charges, since their principal values run from 2.74 to 5.61 for La and from −2.92 to −1.95 for S."]}, "run_times": {"this_property": ["r²SCAN+rVV10 finite-difference Γ-point phonons with their ground state (22 atoms, 32 k-points): 2.5 min on 16 vCPUs (Intel Xeon).", "r²SCAN DFPT permittivity and Born charges with their ground state (22 atoms, 32 k-points, further k-points of its own for the field's response): 23 s on 16 vCPUs (AMD EPYC).", "Together these used 46 vCPU-minutes."]}}